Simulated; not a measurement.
{"formula": "Mg4P2O", "space_group": "I4/mmm", "property": "effective masses", "method": {"name": "r²SCAN without spin–orbit coupling or phonons, as the bare bands' conductivity masses, averaged over each edge's carriers at 300 K", "program": "The DFT code and BoltzTraP2 26.3.1", "known_error": "In our tests against HSE06 with spin–orbit coupling, r²SCAN's mean masses were 8% off for the electrons of 12 semiconductors and 13% off for the holes of nine, which were mostly too light."}, "notes": ["A carrier's mass is the harmonic mean over directions.", "The distance to the next band is the least at one k-point, among the states within 0.1 eV of the edge.", "Coordinates of k are in the reciprocal axes of the conventional cell.", "The remaining notes are on the crystal's structure and ground state.", "The gap in r²SCAN is typically 20 to 30% too narrow, by our tests."], "structure": {"cell": {"a": 4.018, "c": 13.427}, "sites": [["Mg", "4c", 0, 0.5, 0], ["Mg", "4e", 0, 0, 0.171], ["P", "4e", 0, 0, 0.3614], ["O", "2a", 0, 0, 0]], "relaxed_in": "r²SCAN", "starting_structure": "a guess, made by putting other elements into another crystal's structure, and relaxing or resizing it with learned potentials"}, "values": {"electron_mass_mₑ": 0.34, "electron_masses_by_direction_mₑ": {"in the ab plane": 0.38, "along c": 0.29}, "electron_density_of_states_mass_mₑ": 0.57, "effective_density_of_conduction_states_at_300_K_per_cm3": 1.1e+19, "conduction_bottom_at": "zone-boundary point k = (0.5, 0.5, 0)", "distance_to_the_next_conduction_band_eV": 1.4, "hole_mass_mₑ": 0.71, "hole_masses_by_direction_mₑ": {"in the ab plane": 1.4, "along c": 0.36}, "hole_density_of_states_mass_mₑ": 2.1, "effective_density_of_valence_states_at_300_K_per_cm3": 7.5e+19, "valence_top_at": "Γ", "distance_to_the_next_valence_band_eV": 0.04}, "ground_state": {"method": "r²SCAN", "program": "dft", "energy_above_hull_meV_per_atom": 94, "magnetic_order": "none"}, "run_times": {"this_property": ["r²SCAN single point with band energies, 4 runs (7 atoms, 100 k-points): from 6 s (bands at 60 k-points) to 11 s (bands at 251 k-points) on 4 vCPUs (AMD EPYC), summing to 38 s.", "r²SCAN single point with band energies, 2 runs (7 atoms, 100 k-points, bands at 320 k-points): 6 to 7 s each on 16 vCPUs (AMD EPYC).", "BoltzTraP2, band interpolation and Boltzmann transport (7 atoms, 4 bands, 787 irreducible k-points): 31 s on 4 vCPUs (AMD EPYC).", "Together these used 8.1 vCPU-minutes."]}}